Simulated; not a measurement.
{"material": "P6₃/mmc Os(10-10) on I4₁/a CaWO₄(101)", "family": "metals on semiconductors and insulators", "design": {"substrate": "CaWO4", "film": "Os", "fit": 1}, "method": "One abrupt interface between two stoichiometric slabs in vacuum, at 0 K, with the film strained to the substrate. Indices are on the axes of each space group's standard setting. Each crystal was relaxed beforehand in r²SCAN+rVV10 in VASP. The learned potential PET-MAD ranked its faces and endings, and with D3 chose the arrangement, and but for magnetic metals and some other magnets set the film's thinning and inner displacements and each slab's far face, which DFT holds as they are. r²SCAN+rVV10 in our DFT code (PAW, 480 eV, dipole correction) relaxed up to 6 Å on each side of the interface, and the same atoms of each slab alone, for up to three pairs of endings. The values are those of the pair with the highest work of separation less the cost of its two cuts, which is the potential's less what the bare slabs gain in DFT. Band edges are those of the unstrained bulk crystals in HSE06, plus any spin–orbit shift from r²SCAN in VASP, lined up by the atoms' potentials in each slab's middle, and followed to the interface along any field there.", "check_against_measurements": {"summary": "The barriers were compared with published measurements on 249 pairs, whatever face was measured and with a pair's two barriers related by its measured gap, and were 0.45 eV off for electrons and 0.53 for holes (root mean square), with the largest misses on wide gaps. Their differences between two substrates under one metal beat predicting none, though for electrons only narrowly without the gaps of over 5 eV, but those between two metals on one substrate didn't: they were 0.44 eV off against 0.38, though 70% of those measured at 0.2 eV or more had the right sign. The works were compared with those of 62 pairs, mostly from liquid drops on ceramics or glass and then raised by 28% (the median by which the solid metals' calculated surface energies exceed their liquids' measured surface tensions), and were 0.76 J/m² too high on average, most of all on nitrides, SiC and diamond, and their differences were worse than predicting none (1.04 against 0.54 J/m²). The dipole is unchecked. Where two metals' barriers were calculated to differ by 0.65 eV or more, the measured difference was typically a third of that, so a ranking of metals is the calculation's, and may not hold in real contacts. The 25 electron barriers that were calculated at 0.6 eV or less, with 1.5 eV or more for holes, were 0.5 eV too low on average. About a fifth of the library was added after this comparison: most of its magnets, ordered alloys and semimetals, every crystal of over 24 atoms, and those with Pr, Nd or a noble gas. Eleven electron barriers with those metals, seven of them Cr's, were then 0.77 eV off, or 0.43 without Cr on BN, which was 2.2 eV too low. Three more were stopped unfinished.", "properties": {"electron barrier": {"bar": "missed, with an error in a change of substrate of 0.63 eV, against a bar of 0.40 and 1.31 for predicting no change", "least_change_taken_as_resolved": "0.65 eV"}, "hole barrier": {"bar": "missed, with an error in a change of substrate of 0.80 eV, against a bar of 0.40 and 1.71 for predicting no change", "least_change_taken_as_resolved": "0.8 eV"}}, "failed": {"a barrier's change between two metals on one substrate": "an error of 0.44 eV, against a bar of 0.40 and 0.38 for predicting no change", "work of separation": "an error in a change of 1.04 J/m², against a bar of 0.45 and 0.54 for predicting no change"}}, "known_limit": "Against measurements of liquid metals on crystals with a gap, this method's works of separation did worse than predicting no change. They are those of ideal, clean faces, and can be many times the measured ones, above all on diamond, SiC and nitrides. Our DFT code often warns that a k-mesh, which is shifted off Γ, lacks the crystal's symmetry. For 107 bulk crystals with that warning, the HSE06 gaps were within 0.1 eV of VASP's. Its effect on the slabs is untested.", "warnings": ["Nothing tests how far the two crystals would react in time, or whether this interface could be grown. Other faces, endings or oxygen contents can give very different values."], "substrate": {"formula": "CaWO4", "space_group": "I4_1/a", "lattice_lengths_A": [5.222, 5.222, 11.258], "face": "(101)", "cells_in_the_ending": 1, "outer_planes_before_relaxing": "CaO, O at 0.5 Å, O at 0.8 Å, W at 1.2 Å", "on_the_relaxed_bare_face": "each element's outermost atom lies at a depth of 0.0 Å for O, 0.4 Å for Ca and 1.2 Å for W", "hse06_gap_eV": 5.58, "r2scan_rvv10_gap_without_spin_orbit_coupling_eV": 4.54, "spin_orbit_coupling_included": true, "bare_ionisation_energy_eV": 7.02, "bare_electron_affinity_eV": 1.44}, "film": {"formula": "Os", "space_group": "P6_3/mmc", "lattice_lengths_A": [2.728, 2.728, 4.315], "face": "(10-10)", "cells_in_the_ending": 1, "outer_planes_before_relaxing": "Os, Os at 0.8 Å, Os at 2.4 Å", "note": "The lattice lengths are the unstrained crystal's, and the bare levels the strained film's.", "bare_work_function_eV": 5.29}, "fit": "6 cells of Os(10-10) on 2 of CaWO₄(101), with [1-210] along [010], in 64.8 Å² and 156 atoms; the film is strained by −4.1% and −4.3% in the plane and +2.4% along its normal", "values": {"electron_barrier_eV": 1.88, "hole_barrier_eV": 3.7, "work_of_separation_J_per_m2": 0.86, "shortest_distance_across_A": 2.1, "interface_dipole_eV": 1.97}, "standard_errors": {}, "definitions": {"electron_barrier_eV": "The substrate's conduction edge less the Fermi level.", "hole_barrier_eV": "The Fermi level less the substrate's valence edge.", "work_of_separation_J_per_m2": "The energy to part the interface into two relaxed slabs, with the film still strained.", "shortest_distance_across_A": "The shortest distance between an atom of the substrate and one of the film.", "interface_dipole_eV": "How far joining raises the film's levels against the substrate's, from where a common vacuum level puts them."}, "search": ["the learned potential PET-MAD, with D3's dispersion, relaxed 32 placings, and has a work of separation of 0.90 J/m² for this one", "CaWO₄ ends, before relaxing and in one cell of its face, in CaO, O at 0.5 Å, O at 0.8 Å, W at 1.2 Å", "Os ends, before relaxing and in one cell of its face, in Os, Os at 0.8 Å, Os at 2.4 Å"], "other_endings": [], "bonding": "shortest distance across 2.10 Å (Os–O, the film's atom first); contacts within 1.17 times their covalent radii and 0.7 Å of both atoms' shortest: Os–O 3.1 per nm² at 2.10–2.18 Å, Os–Ca 7.7 per nm² at 3.06–3.65 Å", "structure": {"cell_A": [[5.222, 0.0, 0.0], [0.0, 12.41, 0.0], [0.0, 0.0, 44.8]], "symbols": "Ca O O O W O O W O O O Ca Ca O O O W O O W O O O Ca Ca O O O W O O W O O O Ca Ca O O O W O O W O O O Ca Ca O O O W O O W O O O Ca Ca O O O W O O W O O O Ca Ca O O O W O O W O O O Ca Ca O O O W O O W O O O Ca Os Os Os Os Os Os Os Os Os Os Os Os Os Os Os Os Os Os Os Os Os Os Os Os Os Os Os Os Os Os Os Os Os Os Os Os Os Os Os Os Os Os Os Os Os Os Os Os Os Os Os Os Os Os Os Os Os Os Os Os", "substrate_atoms": 96, "positions_from_the_learned_potential_A": [[2.67, 1.13, 7.5], [1.53, 5.57, 7.08], [3.26, 3.33, 7.51], [0.74, 2.44, 8.0], [2.57, 4.77, 8.27], [3.96, 5.86, 8.61], [3.99, 0.96, 9.33], [0.02, 2.21, 9.6], [1.72, 4.37, 9.82], [4.38, 3.6, 10.32], [1.32, 1.64, 10.7], [5.22, 5.8, 10.76], [2.61, 3.28, 11.92], [3.97, 1.26, 12.0], [3.43, 5.5, 12.4], [0.82, 4.72, 12.76], [5.22, 0.71, 13.13], [1.26, 1.94, 13.47], [3.96, 3.13, 13.99], [5.22, 4.36, 14.32], [4.4, 0.36, 14.69], [4.4, 5.78, 15.05], [1.26, 3.82, 15.47], [2.61, 1.81, 15.5], [2.61, 5.46, 16.69], [3.96, 3.45, 16.72], [0.82, 1.49, 17.14], [3.43, 0.71, 17.5], [5.22, 2.91, 17.87], [1.26, 4.14, 18.2], [3.96, 5.33, 18.73], [2.61, 0.36, 19.06], [4.4, 2.55, 19.43], [1.79, 1.77, 19.79], [1.23, 6.02, 20.24], [2.59, 4.0, 20.21], [0.01, 1.48, 21.39], [3.9, 5.66, 21.49], [0.8, 3.71, 21.96], [3.39, 2.94, 22.28], [5.13, 5.08, 22.64], [3.96, 0.1, 22.82], [1.42, 1.49, 23.61], [2.7, 2.68, 23.93], [4.24, 4.62, 24.13], [1.79, 3.92, 25.03], [3.89, 1.86, 24.88], [0.1, 12.33, 24.62], [0.06, 7.34, 7.5], [4.14, 11.77, 7.08], [0.65, 9.53, 7.51], [3.35, 8.65, 8.0], [5.18, 10.97, 8.27], [1.35, 12.07, 8.61], [1.38, 7.16, 9.33], [2.63, 8.41, 9.6], [4.33, 10.58, 9.82], [1.77, 9.81, 10.32], [3.93, 7.84, 10.7], [2.61, 12.0, 10.76], [5.22, 9.49, 11.92], [1.36, 7.47, 12.0], [0.82, 11.71, 12.4], [3.43, 10.93, 12.76], [2.61, 6.92, 13.13], [3.87, 8.15, 13.47], [1.35, 9.34, 13.99], [2.61, 10.57, 14.32], [1.79, 6.56, 14.69], [1.79, 11.99, 15.05], [3.87, 10.03, 15.47], [5.22, 8.02, 15.5], [5.22, 11.67, 16.69], [1.35, 9.66, 16.72], [3.43, 7.7, 17.14], [0.82, 6.92, 17.5], [2.61, 9.11, 17.87], [3.87, 10.35, 18.2], [1.35, 11.54, 18.73], [5.22, 6.56, 19.06], [1.79, 8.76, 19.43], [4.4, 7.98, 19.79], [3.86, 12.22, 20.2], [0.01, 10.2, 20.22], [2.61, 7.66, 21.4], [1.32, 11.87, 21.48], [3.43, 9.84, 21.78], [0.84, 8.96, 22.3], [2.68, 11.29, 22.51], [1.17, 6.28, 23.08], [3.94, 7.52, 23.64], [0.09, 8.66, 23.88], [1.94, 10.97, 24.07], [4.58, 10.13, 24.46], [1.28, 8.09, 25.16], [2.63, 6.14, 24.94], [0.22, 10.14, 37.72], [4.14, 12.2, 36.96], [4.14, 10.14, 35.38], [2.83, 12.2, 34.56], [0.22, 10.14, 32.96], [4.13, 12.2, 32.13], [4.13, 10.13, 30.53], [2.83, 12.21, 29.74], [0.21, 10.13, 28.13], [4.13, 12.21, 27.43], [0.22, 6.0, 37.72], [4.14, 8.07, 36.96], [4.14, 6.0, 35.38], [2.83, 8.07, 34.56], [0.22, 6.0, 32.96], [4.13, 8.07, 32.12], [4.14, 6.0, 30.52], [2.83, 8.06, 29.71], [0.25, 5.98, 28.09], [4.12, 8.05, 27.4], [0.22, 1.86, 37.72], [4.14, 3.93, 36.96], [4.14, 1.86, 35.38], [2.83, 3.93, 34.56], [0.22, 1.86, 32.96], [4.13, 3.93, 32.11], [4.14, 1.86, 30.53], [2.83, 3.94, 29.72], [0.24, 1.89, 28.11], [4.17, 3.94, 27.38], [2.83, 10.14, 37.72], [1.53, 12.2, 36.96], [1.53, 10.14, 35.38], [0.22, 12.2, 34.56], [2.83, 10.14, 32.96], [1.52, 12.2, 32.13], [1.52, 10.13, 30.54], [0.22, 12.21, 29.72], [2.82, 10.12, 28.13], [1.53, 12.2, 27.4], [2.83, 6.0, 37.72], [1.53, 8.07, 36.96], [1.53, 6.0, 35.38], [0.22, 8.07, 34.56], [2.83, 6.0, 32.96], [1.52, 8.07, 32.13], [1.52, 6.0, 30.54], [0.22, 8.06, 29.71], [2.81, 5.98, 28.12], [1.5, 8.09, 27.21], [2.83, 1.86, 37.72], [1.53, 3.93, 36.96], [1.53, 1.86, 35.38], [0.22, 3.93, 34.56], [2.83, 1.86, 32.96], [1.52, 3.93, 32.13], [1.52, 1.87, 30.54], [0.22, 3.94, 29.72], [2.83, 1.89, 28.13], [1.56, 3.91, 27.09]], "relaxed_positions_A": [[2.67, 1.13, 7.5], [1.53, 5.57, 7.08], [3.26, 3.33, 7.51], [0.74, 2.44, 8.0], [2.57, 4.77, 8.27], [3.96, 5.86, 8.61], [3.99, 0.96, 9.33], [0.02, 2.21, 9.6], [1.72, 4.37, 9.82], [4.38, 3.6, 10.32], [1.32, 1.64, 10.7], [5.22, 5.8, 10.76], [2.61, 3.28, 11.92], [3.97, 1.26, 12.0], [3.43, 5.5, 12.4], [0.82, 4.72, 12.76], [5.22, 0.71, 13.13], [1.26, 1.94, 13.47], [3.96, 3.13, 13.99], [5.22, 4.36, 14.32], [4.4, 0.36, 14.69], [4.4, 5.78, 15.05], [1.26, 3.82, 15.47], [2.61, 1.81, 15.5], [2.61, 5.46, 16.69], [3.96, 3.45, 16.72], [0.82, 1.49, 17.14], [3.43, 0.71, 17.5], [5.22, 2.91, 17.87], [1.26, 4.14, 18.2], [3.96, 5.33, 18.73], [2.61, 0.36, 19.06], [4.4, 2.55, 19.43], [1.79, 1.77, 19.79], [1.24, 6.02, 20.23], [2.6, 4.01, 20.25], [0.02, 1.5, 21.42], [3.93, 5.67, 21.46], [0.84, 3.71, 21.98], [3.45, 3.01, 22.28], [5.12, 5.07, 22.65], [3.94, 0.11, 22.8], [1.43, 1.47, 23.55], [2.68, 2.69, 23.9], [4.25, 4.68, 24.16], [1.82, 3.9, 25.04], [3.88, 1.88, 24.86], [0.09, 12.35, 24.62], [0.06, 7.34, 7.5], [4.14, 11.77, 7.08], [0.65, 9.53, 7.51], [3.35, 8.65, 8.0], [5.18, 10.97, 8.27], [1.35, 12.07, 8.61], [1.38, 7.16, 9.33], [2.63, 8.41, 9.6], [4.33, 10.58, 9.82], [1.77, 9.81, 10.32], [3.93, 7.84, 10.7], [2.61, 12.0, 10.76], [5.22, 9.49, 11.92], [1.36, 7.47, 12.0], [0.82, 11.71, 12.4], [3.43, 10.93, 12.76], [2.61, 6.92, 13.13], [3.87, 8.15, 13.47], [1.35, 9.34, 13.99], [2.61, 10.57, 14.32], [1.79, 6.56, 14.69], [1.79, 11.99, 15.05], [3.87, 10.03, 15.47], [5.22, 8.02, 15.5], [5.22, 11.67, 16.69], [1.35, 9.66, 16.72], [3.43, 7.7, 17.14], [0.82, 6.92, 17.5], [2.61, 9.11, 17.87], [3.87, 10.35, 18.2], [1.35, 11.54, 18.73], [5.22, 6.56, 19.06], [1.79, 8.76, 19.43], [4.4, 7.98, 19.79], [3.88, 12.22, 20.19], [0.02, 10.2, 20.25], [2.61, 7.66, 21.42], [1.34, 11.88, 21.44], [3.42, 9.85, 21.76], [0.84, 8.97, 22.28], [2.67, 11.3, 22.5], [1.16, 6.29, 23.05], [3.91, 7.54, 23.59], [0.06, 8.68, 23.86], [1.9, 10.96, 24.04], [4.54, 10.16, 24.4], [1.2, 8.09, 25.17], [2.59, 6.16, 24.91], [0.21, 10.12, 37.76], [4.12, 12.19, 37.0], [4.12, 10.12, 35.42], [2.81, 12.19, 34.6], [0.2, 10.12, 33.0], [4.12, 12.19, 32.17], [4.12, 10.11, 30.56], [2.81, 12.19, 29.8], [0.18, 10.12, 28.15], [4.11, 12.19, 27.43], [0.21, 5.98, 37.76], [4.12, 8.05, 37.0], [4.12, 5.98, 35.42], [2.81, 8.05, 34.6], [0.2, 5.98, 33.0], [4.12, 8.05, 32.19], [4.12, 5.98, 30.54], [2.81, 8.04, 29.73], [0.21, 5.98, 28.11], [4.09, 8.04, 27.37], [0.21, 1.84, 37.76], [4.12, 3.91, 37.0], [4.12, 1.84, 35.42], [2.81, 3.91, 34.6], [0.2, 1.84, 33.0], [4.12, 3.91, 32.17], [4.12, 1.85, 30.55], [2.82, 3.92, 29.72], [0.22, 1.85, 28.13], [4.14, 3.92, 27.35], [2.82, 10.12, 37.76], [1.51, 12.19, 37.0], [1.51, 10.12, 35.42], [0.2, 12.19, 34.6], [2.81, 10.12, 33.0], [1.51, 12.19, 32.16], [1.5, 10.11, 30.55], [0.2, 12.19, 29.78], [2.8, 10.1, 28.15], [1.51, 12.18, 27.41], [2.82, 5.98, 37.76], [1.51, 8.05, 37.0], [1.51, 5.98, 35.42], [0.2, 8.05, 34.6], [2.81, 5.98, 33.0], [1.51, 8.05, 32.14], [1.51, 5.98, 30.53], [0.2, 8.05, 29.74], [2.8, 5.97, 28.12], [1.48, 8.07, 27.26], [2.82, 1.84, 37.76], [1.51, 3.91, 37.0], [1.51, 1.84, 35.42], [0.2, 3.91, 34.6], [2.81, 1.84, 33.0], [1.51, 3.91, 32.15], [1.51, 1.86, 30.54], [0.2, 3.91, 29.71], [2.82, 1.85, 28.14], [1.53, 3.9, 27.19]], "largest_force_eV_per_A": 0.046}, "run_times": ["structure search with the learned potential PET-MAD and D3 (156 atoms): 328 s on 16 vCPUs (AMD EPYC).", "r²SCAN+rVV10 potentials and edges of a bulk crystal in our DFT code (12 atoms): 8 s on 16 vCPUs (Intel Xeon).", "HSE06 band edges of a bulk crystal in our DFT code (12 atoms): 14 s on 16 vCPUs (AMD EPYC).", "r²SCAN+rVV10 relaxation of a slab in our DFT code, 3 runs (60 to 156 atoms): 54 to 1,153 s each on 16 vCPUs (AMD EPYC).", "r²SCAN+rVV10 single point of a slab in our DFT code (156 atoms): 244 s on 60 vCPUs (AMD EPYC).", "r²SCAN+rVV10 single point of a slab in our DFT code, 2 runs (60 to 96 atoms): 83 to 159 s each on 16 vCPUs (AMD EPYC, Intel Xeon)."]}